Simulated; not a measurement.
{"series": "OH replaced by Br, on hydroxylated anatase TiO₂(001), with 4.7 terminal OH per nm²", "what_changes": "the coverage", "about": "These values are gathered from the members' own records, and the series may have further members that aren't given here. A pair of members is compared in the methods that have both. The methods disagree on it if two put it in opposite orders, each by more than any stated margin, and it's otherwise too close to tell if one is within that margin. Signs are counted likewise. A percentage is null where the mean size is within the margin. Agreement between methods doesn't show that they're right.", "quantities": [{"quantity": "the mean energy of OH(surface) + HBr(g) → Br(surface) + H₂O(g), in eV", "methods_and_checks": ["r²SCAN+rVV10, on the lowest structures that a search on learned potentials and DFT's relaxations found. A mean or a change counts from the starting surface. RPBE, rev-vdW-DF2 and HSE06 are single points on the r²SCAN+rVV10 structures and lattice, and of those only rev-vdW-DF2 has dispersion. The cell keeps the untreated lattice, so a modified layer can be strained. Energies have no zero-point, thermal or spin–orbit terms, and none is a barrier. These values haven't been checked against measurements."], "members": [{"member": "0.8 per nm², or 1/9 for each (1×1) cell of the unreconstructed face", "note": "Back bonds broken in the cell, besides those of the atoms that were exchanged: 1. Added atoms that lie beneath a neighbour: 0.", "r²SCAN+rVV10": -0.1, "RPBE": -0.12, "rev-vdW-DF2": -0.08, "HSE06": -0.08}, {"member": "1.6 per nm², or 2/9 for each (1×1) cell of the unreconstructed face", "note": "Back bonds broken in the cell, besides those of the atoms that were exchanged: 1. Added atoms that lie beneath a neighbour: 0.", "r²SCAN+rVV10": -0.12, "RPBE": -0.02, "rev-vdW-DF2": -0.09, "HSE06": -0.02}, {"member": "3.1 per nm², or 4/9 for each (1×1) cell of the unreconstructed face", "note": "The added atoms lie on the surface, and break none of its back bonds.", "r²SCAN+rVV10": -0.11, "RPBE": 0.04, "rev-vdW-DF2": -0.06, "HSE06": 0.01}, {"member": "4.7 per nm², or 2/3 for each (1×1) cell of the unreconstructed face", "note": "The added atoms lie on the surface, and break none of its back bonds.", "r²SCAN+rVV10": -0.09, "RPBE": 0.06, "rev-vdW-DF2": -0.05, "HSE06": 0.03}], "agreement": {"margin": 0.03, "all methods": {"on_each_member's_sign": {"agree": 1, "disagree": 2, "too_close_to_tell": 1}, "on_each_pair's_order": {"agree": 0, "disagree": 0, "too_close_to_tell": 6}}, "RPBE against r²SCAN+rVV10": {"on_each_member's_sign": {"agree": 1, "disagree": 2, "too_close_to_tell": 1}, "on_each_pair's_order": {"agree": 0, "disagree": 0, "too_close_to_tell": 6}, "mean_difference": 0.095, "mean_absolute_difference_as_percent_of_the_mean_size": 100.0, "mean_absolute_difference_in_changes_between_members_as_percent_of_their_mean_size": null}, "rev-vdW-DF2 against r²SCAN+rVV10": {"on_each_member's_sign": {"agree": 4, "disagree": 0}, "on_each_pair's_order": {"agree": 0, "disagree": 0, "too_close_to_tell": 6}, "mean_difference": 0.035, "mean_absolute_difference_as_percent_of_the_mean_size": 33.3, "mean_absolute_difference_in_changes_between_members_as_percent_of_their_mean_size": null}, "HSE06 against r²SCAN+rVV10": {"on_each_member's_sign": {"agree": 1, "disagree": 0, "too_close_to_tell": 3}, "on_each_pair's_order": {"agree": 0, "disagree": 0, "too_close_to_tell": 6}, "mean_difference": 0.09, "mean_absolute_difference_as_percent_of_the_mean_size": 85.7, "mean_absolute_difference_in_changes_between_members_as_percent_of_their_mean_size": null}}}, {"quantity": "the rise of the vacuum level over the slab's inside, in eV", "methods_and_checks": [{"for": ["0.8 per nm², or 1/9 for each (1×1) cell of the unreconstructed face", "1.6 per nm², or 2/9 for each (1×1) cell of the unreconstructed face"], "about": "r²SCAN+rVV10, on the lowest structures that a search on learned potentials and DFT's relaxations found. A mean or a change counts from the starting surface. RPBE, rev-vdW-DF2 and HSE06 are single points on the r²SCAN+rVV10 structures and lattice, and of those only rev-vdW-DF2 has dispersion. The cell keeps the untreated lattice, so a modified layer can be strained. Energies have no zero-point, thermal or spin–orbit terms, and none is a barrier. These values haven't been checked against measurements. A rebuilt layer's shift of levels depends on the structure that its search ended in, which all the methods share. In 76 such layers a second search moved it by a mean 22% (0.24 eV) in r²SCAN+rVV10, and by up to 2 eV, with a change of sign. It moved 78 plain overlayers' shifts by a mean 4%, and seven of those by 0.05 to 0.5 eV."}, {"for": ["3.1 per nm², or 4/9 for each (1×1) cell of the unreconstructed face", "4.7 per nm², or 2/3 for each (1×1) cell of the unreconstructed face"], "about": "r²SCAN+rVV10, on the lowest structures that a search on learned potentials and DFT's relaxations found. A mean or a change counts from the starting surface. RPBE, rev-vdW-DF2 and HSE06 are single points on the r²SCAN+rVV10 structures and lattice, and of those only rev-vdW-DF2 has dispersion. The cell keeps the untreated lattice, so a modified layer can be strained. Energies have no zero-point, thermal or spin–orbit terms, and none is a barrier. These values haven't been checked against measurements."}], "members": [{"member": "0.8 per nm², or 1/9 for each (1×1) cell of the unreconstructed face", "r²SCAN+rVV10": 0.32, "RPBE": 0.32, "rev-vdW-DF2": 0.3, "HSE06": 0.31}, {"member": "1.6 per nm², or 2/9 for each (1×1) cell of the unreconstructed face", "r²SCAN+rVV10": 0.23, "RPBE": 0.24, "rev-vdW-DF2": 0.2, "HSE06": 0.21}, {"member": "3.1 per nm², or 4/9 for each (1×1) cell of the unreconstructed face", "r²SCAN+rVV10": 0.58, "RPBE": 0.59, "rev-vdW-DF2": 0.53, "HSE06": 0.55}, {"member": "4.7 per nm², or 2/3 for each (1×1) cell of the unreconstructed face", "r²SCAN+rVV10": 0.68, "RPBE": 0.69, "rev-vdW-DF2": 0.61, "HSE06": 0.64}], "agreement": {"margin": 0.03, "all methods": {"on_each_member's_sign": {"agree": 4, "disagree": 0}, "on_each_pair's_order": {"agree": 6, "disagree": 0}}, "RPBE against r²SCAN+rVV10": {"on_each_member's_sign": {"agree": 4, "disagree": 0}, "on_each_pair's_order": {"agree": 6, "disagree": 0}, "mean_difference": 0.0075, "mean_absolute_difference_as_percent_of_the_mean_size": 1.7, "mean_absolute_difference_in_changes_between_members_as_percent_of_their_mean_size": 1.9}, "rev-vdW-DF2 against r²SCAN+rVV10": {"on_each_member's_sign": {"agree": 4, "disagree": 0}, "on_each_pair's_order": {"agree": 6, "disagree": 0}, "mean_difference": -0.0425, "mean_absolute_difference_as_percent_of_the_mean_size": 9.4, "mean_absolute_difference_in_changes_between_members_as_percent_of_their_mean_size": 10.6}, "HSE06 against r²SCAN+rVV10": {"on_each_member's_sign": {"agree": 4, "disagree": 0}, "on_each_pair's_order": {"agree": 6, "disagree": 0}, "mean_difference": -0.025, "mean_absolute_difference_as_percent_of_the_mean_size": 5.5, "mean_absolute_difference_in_changes_between_members_as_percent_of_their_mean_size": 6.2}}}]}